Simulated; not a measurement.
{"formula": "Ba4Mg3H14", "space_group": "P-62m", "property": "band gap", "method": {"name": "HSE06, without phonons or spin–orbit coupling, but for the values that name the coupling", "program": "dft", "known_error": "In our tests on 150 semiconductors to which it gave 1 to 4 eV, HSE06 missed the measured gap by 0.3 eV on average, and was up to about 1 eV too narrow in ionic ones."}, "notes": ["HSE06's band edges were sought on its k-mesh, at points where the ground state's bands lie at or near their edges, and where its own levels pointed to a narrower gap. So a place that symmetry doesn't fix is usually taken from those bands, and is only rough.", "Coordinates of k are in the reciprocal axes of the conventional cell."], "structure": {"cell": {"a": 6.987, "c": 7.47}, "sites": [["Ba", "2c", "1/3", "2/3", 0], ["Ba", "2e", 0, 0, 0.2448], ["Mg", "3g", 0.4846, 0, 0.5], ["H", "2d", "1/3", "2/3", 0.5], ["H", "3f", 0.7328, 0, 0], ["H", "3g", 0.7536, 0, 0.5], ["H", "6i", 0.4003, 0, 0.2531]], "relaxed_in": "r²SCAN", "starting_structure": "a guess, made by putting other elements into another crystal's structure, and relaxing or resizing it with learned potentials"}, "values": {"band_gap_eV": 3.63, "gap_type": "indirect", "valence_top_at": "Γ", "conduction_bottom_at": "M", "least_direct_gap_eV": 4.15, "least_direct_gap_at": "near k = (0.33, 0, 0)", "band_gap_with_spin_orbit_eV": 3.63}, "ground_state": {"method": "r²SCAN", "program": "dft", "energy_above_hull_meV_per_atom": 61, "band_gap_eV": 3.12, "magnetic_order": "none"}, "notes_on_the_results": {"notes": ["Spin–orbit coupling doesn't change the gap in r²SCAN on this structure, and so is taken not to change HSE06's."]}, "run_times": {"this_property": ["HSE06 single point with band energies (21 atoms, 3×3×3 k-mesh, bands at 5 k-points): 26 s on 16 vCPUs (Intel Xeon).", "r²SCAN+SOC single point with band energies (21 atoms, 48 k-points, with a search for the band edges over many further k-points): 45 s on 16 vCPUs (Intel Xeon).", "Together these used 19 vCPU-minutes.", "Of these, the runs added for a study of the band edges with spin–orbit coupling (methods run: r²SCAN+SOC) used 12 vCPU-minutes.", "A calculation may also rest on runs that weren't added for it."]}}